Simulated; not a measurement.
{"material": "C2 Ni₅Ge₃(100) on I4/mmm Ba₂SnO₄(001)", "family": "metals on semiconductors and insulators", "design": {"substrate": "Ba2SnO4", "film": "Ni5Ge3", "fit": 1}, "method": "One abrupt interface between two stoichiometric slabs in vacuum, at 0 K, with the film strained to the substrate. Indices are on the axes of each space group's standard setting. Each crystal was relaxed beforehand in r²SCAN+rVV10 in VASP. The learned potential PET-MAD ranked its faces and endings, and with D3 chose the arrangement, and but for magnetic metals and some other magnets set the film's thinning and inner displacements and each slab's far face, which DFT holds as they are. r²SCAN+rVV10 in our DFT code (PAW, 480 eV, dipole correction) relaxed up to 6 Å on each side of the interface, and the same atoms of each slab alone, for up to three pairs of endings. The values are those of the pair with the highest work of separation less the cost of its two cuts, which is the potential's less what the bare slabs gain in DFT. Band edges are those of the unstrained bulk crystals in HSE06, plus any spin–orbit shift from r²SCAN in VASP, lined up by the atoms' potentials in each slab's middle, and followed to the interface along any field there.", "check_against_measurements": {"summary": "The barriers were compared with published measurements on 249 pairs, whatever face was measured and with a pair's two barriers related by its measured gap, and were 0.45 eV off for electrons and 0.53 for holes (root mean square), with the largest misses on wide gaps. Their differences between two substrates under one metal beat predicting none, though for electrons only narrowly without the gaps of over 5 eV, but those between two metals on one substrate didn't: they were 0.44 eV off against 0.38, though 70% of those measured at 0.2 eV or more had the right sign. The works were compared with those of 62 pairs, mostly from liquid drops on ceramics or glass and then raised by 28% (the median by which the solid metals' calculated surface energies exceed their liquids' measured surface tensions), and were 0.76 J/m² too high on average, most of all on nitrides, SiC and diamond, and their differences were worse than predicting none (1.04 against 0.54 J/m²). The dipole is unchecked. Where two metals' barriers were calculated to differ by 0.65 eV or more, the measured difference was typically a third of that, so a ranking of metals is the calculation's, and may not hold in real contacts. The 25 electron barriers that were calculated at 0.6 eV or less, with 1.5 eV or more for holes, were 0.5 eV too low on average. About a fifth of the library was added after this comparison: most of its magnets, ordered alloys and semimetals, every crystal of over 24 atoms, and those with Pr, Nd or a noble gas. Eleven electron barriers with those metals, seven of them Cr's, were then 0.77 eV off, or 0.43 without Cr on BN, which was 2.2 eV too low. Three more were stopped unfinished.", "properties": {"electron barrier": {"bar": "missed, with an error in a change of substrate of 0.63 eV, against a bar of 0.40 and 1.31 for predicting no change", "least_change_taken_as_resolved": "0.65 eV"}, "hole barrier": {"bar": "missed, with an error in a change of substrate of 0.80 eV, against a bar of 0.40 and 1.71 for predicting no change", "least_change_taken_as_resolved": "0.8 eV"}}, "failed": {"a barrier's change between two metals on one substrate": "an error of 0.44 eV, against a bar of 0.40 and 0.38 for predicting no change", "work of separation": "an error in a change of 1.04 J/m², against a bar of 0.45 and 0.54 for predicting no change"}}, "known_limit": "Against measurements of liquid metals on crystals with a gap, this method's works of separation did worse than predicting no change. They are those of ideal, clean faces, and can be many times the measured ones, above all on diamond, SiC and nitrides. Our DFT code often warns that a k-mesh, which is shifted off Γ, lacks the crystal's symmetry. For 107 bulk crystals with that warning, the HSE06 gaps were within 0.1 eV of VASP's. Its effect on the slabs is untested.", "warnings": ["Nothing tests how far the two crystals would react in time, or whether this interface could be grown. Other faces, endings or oxygen contents can give very different values."], "caution": "Some of these results are doubtful; see the notes after them.", "substrate": {"formula": "Ba2SnO4", "space_group": "I4/mmm", "lattice_lengths_A": [4.144, 4.144, 13.277], "face": "(001)", "cells_in_the_ending": 1, "outer_planes_before_relaxing": "BaO, SnO₂ at 2.1 Å", "on_the_relaxed_bare_face": "each element's outermost atom lies at a depth of 0.0 Å for O, 0.1 Å for Ba and 2.0 Å for Sn", "hse06_gap_eV": 4.42, "r2scan_rvv10_gap_without_spin_orbit_coupling_eV": 3.47, "spin_orbit_coupling_included": true, "bare_ionisation_energy_eV": 4.86, "bare_electron_affinity_eV": 0.44}, "film": {"formula": "Ni5Ge3", "space_group": "C2", "lattice_lengths_A": [10.693, 6.659, 6.286], "face": "(100)", "cells_in_the_ending": 1, "outer_planes_before_relaxing": "Ni₂, Ni₂Ge₂ at 0.8 Å, Ni₂ at 1.6 Å, Ni₂Ge₂ at 2.4 Å", "on_the_relaxed_bare_face": "each element's outermost atom lies at a depth of 0.0 Å for Ni and 0.3 Å for Ge", "note": "The lattice lengths are the unstrained crystal's, and the bare levels the strained film's.", "bare_work_function_eV": 4.85}, "fit": "2 cells of Ni₅Ge₃(100) on 5 of Ba₂SnO₄(001), with [011] along [2-10], in 85.9 Å² and 201 atoms; the film is strained by +4.2% and −1.6% in the plane and −1.3% along its normal", "values": {"electron_barrier_eV": 1.46, "hole_barrier_eV": 2.96, "work_of_separation_J_per_m2": 1.07, "shortest_distance_across_A": 1.85, "interface_dipole_eV": 2.96}, "standard_errors": {}, "definitions": {"electron_barrier_eV": "The substrate's conduction edge less the Fermi level.", "hole_barrier_eV": "The Fermi level less the substrate's valence edge.", "work_of_separation_J_per_m2": "The energy to part the interface into two relaxed slabs, with the film still strained.", "shortest_distance_across_A": "The shortest distance between an atom of the substrate and one of the film.", "interface_dipole_eV": "How far joining raises the film's levels against the substrate's, from where a common vacuum level puts them."}, "search": ["the learned potential PET-MAD, with D3's dispersion, relaxed 48 placings of 3 pairs of endings, and has a work of separation of 1.22 J/m² for this one", "Ba₂SnO₄ ends, before relaxing and in one cell of its face, in BaO, SnO₂ at 2.1 Å", "Ni₅Ge₃ ends, before relaxing and in one cell of its face, in Ni₂, Ni₂Ge₂ at 0.8 Å, Ni₂ at 1.6 Å, Ni₂Ge₂ at 2.4 Å", "Ni₅Ge₃ is chiral, and the search may have laid it in either hand"], "other_endings": ["in the same DFT with Ni₅Ge₃ ending in Ge, Ni₂ at 0.7 Å, Ni₂Ge₂ at 1.5 Å, Ni₂ at 2.3 Å (the cut goes through a plane of Ge₂, and leaves it partly filled, with Ge), which ranks 0.26 J/m² behind: electron barrier 1.09 eV, hole barrier 3.33 eV, dipole +3.33 eV and work of separation 0.79 J/m², with a bare work function of 4.85 eV for Ni₅Ge₃ and Ge–O nearest across (its joined cell's furthest atom, of Ge, moved 0.73 Å)", "in the same DFT with Ni₅Ge₃ ending in Ge₂, Ni₂ at 0.7 Å, Ni₂Ge₂ at 1.5 Å, Ni₂ at 2.3 Å, which ranks 0.30 J/m² behind: electron barrier 1.16 eV, hole barrier 3.26 eV, dipole +3.28 eV and work of separation 0.76 J/m², with a bare work function of 4.88 eV for Ni₅Ge₃ and Ge–O nearest across (its joined cell's furthest atom, of Ge, moved 0.62 Å)"], "bonding": "shortest distance across 1.85 Å (Ni–O, the film's atom first); contacts within 1.17 times their covalent radii and 0.7 Å of both atoms' shortest: Ni–O 4.7 per nm² at 1.85–1.94 Å, Ni–Ba 4.7 per nm² at 2.92–3.64 Å, Ge–Ba 7.0 per nm² at 3.47–3.83 Å", "structure": {"cell_A": [[4.144, 8.288, 0.0], [-8.288, 4.144, 0.0], [0.0, 0.0, 46.08]], "symbols": "O Ba Sn O O Ba O O Ba Sn O O Ba O O Ba Sn O O Ba O O Ba Sn O O Ba O O Ba Sn O O Ba O O Ba Sn O O Ba O O Ba Sn O O Ba O O Ba Sn O O Ba O O Ba Sn O O Ba O O Ba Sn O O Ba O O Ba Sn O O Ba O O Ba Sn O O Ba O O Ba Sn O O Ba O O Ba Sn O O Ba O O Ba Sn O O Ba O Ge Ge Ni Ni Ge Ge Ni Ni Ni Ni Ni Ni Ge Ge Ni Ni Ge Ge Ni Ni Ge Ge Ni Ni Ni Ni Ni Ni Ge Ge Ni Ni Ge Ge Ni Ni Ge Ge Ni Ni Ni Ni Ni Ni Ge Ge Ni Ni Ge Ge Ni Ni Ge Ge Ni Ni Ni Ni Ni Ni Ge Ge Ni Ni Ge Ge Ni Ni Ge Ge Ni Ni Ni Ni Ni Ni Ge Ge Ni Ni Ge Ge Ni Ni Ge Ge Ni Ni Ni Ni Ni Ni Ge Ge Ni Ni", "substrate_atoms": 105, "positions_from_the_learned_potential_A": [[-4.15, 4.15, 6.96], [-2.07, 6.22, 7.05], [-4.15, 4.14, 8.99], [-2.07, 4.14, 9.0], [-4.15, 6.22, 9.0], [-2.08, 6.22, 10.94], [-4.14, 4.15, 11.06], [-2.07, 6.22, 13.56], [-4.14, 4.14, 13.68], [-2.07, 6.22, 15.63], [-4.14, 6.22, 15.63], [-2.07, 4.14, 15.63], [-0.0, 8.29, 17.58], [-2.07, 6.22, 17.7], [-4.17, 4.17, 20.22], [-2.06, 6.22, 20.31], [-4.14, 4.15, 22.27], [-2.08, 4.14, 22.29], [-4.13, 6.21, 22.36], [-1.98, 6.19, 24.2], [-0.03, 8.37, 24.39], [-4.15, 8.29, 6.96], [-2.07, 10.36, 7.05], [-4.15, 8.29, 8.99], [-2.07, 8.29, 9.0], [-4.15, 10.36, 9.0], [-2.08, 10.36, 10.94], [-4.14, 8.29, 11.06], [-2.07, 10.36, 13.56], [-4.14, 8.29, 13.68], [-2.07, 10.36, 15.63], [-4.14, 10.36, 15.63], [-2.07, 8.29, 15.63], [-4.14, 4.14, 17.58], [-2.07, 10.36, 17.7], [-4.1, 8.25, 20.19], [-2.06, 10.36, 20.3], [-4.14, 8.28, 22.23], [-2.07, 8.29, 22.32], [-4.15, 10.35, 22.27], [-2.09, 10.39, 24.22], [-4.11, 4.06, 24.4], [-0.0, 0.0, 6.96], [-6.22, 6.22, 7.05], [4.14, 8.29, 8.99], [-6.22, 4.14, 9.0], [-0.0, 2.07, 9.0], [-6.22, 6.22, 10.94], [-0.0, 0.0, 11.06], [-6.22, 6.22, 13.56], [-8.29, 4.14, 13.68], [-6.22, 6.22, 15.63], [0.0, 2.07, 15.63], [-6.22, 4.14, 15.63], [-4.14, 8.29, 17.58], [-6.22, 6.22, 17.7], [4.14, 8.28, 20.22], [-6.22, 6.19, 20.31], [-4.15, 12.41, 22.28], [-6.21, 4.15, 22.34], [0.0, 2.04, 22.31], [-6.27, 6.25, 24.27], [-4.26, 8.31, 24.29], [-0.0, 4.15, 6.96], [2.07, 6.22, 7.05], [-0.0, 4.14, 8.99], [2.07, 4.14, 9.0], [-0.0, 6.22, 9.0], [2.07, 6.22, 10.94], [-0.0, 4.15, 11.06], [2.07, 6.22, 13.56], [0.0, 4.14, 13.68], [2.07, 6.22, 15.63], [0.0, 6.22, 15.63], [-6.22, 8.29, 15.63], [4.14, 8.29, 17.58], [2.07, 6.22, 17.7], [-0.02, 4.14, 20.21], [2.06, 6.22, 20.31], [0.01, 4.13, 22.25], [-6.2, 8.27, 22.22], [0.01, 6.25, 22.29], [1.98, 6.15, 24.27], [-4.11, 12.34, 24.38], [-0.0, 8.29, 6.96], [-2.07, 2.07, 7.05], [-0.0, 8.29, 8.99], [2.07, 8.29, 9.0], [-4.15, 2.07, 9.0], [-2.08, 2.07, 10.94], [-0.0, 8.29, 11.06], [-2.07, 2.07, 13.56], [0.0, 8.29, 13.68], [-2.07, 2.07, 15.63], [-4.14, 2.07, 15.63], [2.07, 8.29, 15.63], [-0.0, 4.14, 17.58], [-2.07, 2.07, 17.7], [0.02, 8.32, 20.23], [-2.07, 2.07, 20.32], [0.01, 8.32, 22.28], [2.08, 8.29, 22.36], [-4.13, 2.09, 22.3], [-1.98, 2.16, 24.33], [0.03, 4.14, 24.28], [-4.83, 6.96, 39.12], [-1.32, 6.81, 39.12], [-3.04, 8.5, 38.53], [1.03, 6.65, 38.54], [-4.96, 9.93, 38.21], [-1.72, 10.57, 38.2], [-3.14, 6.0, 37.84], [-0.55, 8.59, 37.84], [-4.8, 7.88, 36.83], [-6.97, 4.02, 36.83], [1.65, 5.43, 36.42], [-3.29, 9.85, 36.42], [-5.18, 5.64, 36.25], [-2.39, 7.66, 36.24], [1.38, 3.1, 35.48], [3.4, 7.42, 35.47], [-2.45, 11.25, 34.75], [-5.14, 8.95, 34.75], [1.4, 6.69, 34.11], [-2.71, 8.7, 34.1], [-6.54, 6.19, 33.41], [-3.17, 6.42, 33.41], [1.2, 4.28, 33.23], [-4.35, 10.51, 33.23], [-6.69, 3.95, 32.54], [-4.61, 8.1, 32.52], [-2.13, 7.77, 31.82], [-4.91, 5.69, 31.83], [-2.68, 10.02, 31.65], [2.19, 5.65, 31.61], [-4.51, 11.67, 31.06], [-6.57, 7.56, 30.88], [-4.14, 7.26, 30.39], [-0.48, 7.07, 30.26], [-2.17, 8.96, 29.58], [1.83, 6.83, 29.56], [-3.91, 10.45, 29.22], [1.5, 4.67, 28.63], [-2.43, 6.55, 29.04], [-6.21, 6.6, 28.6], [-4.25, 8.25, 28.37], [-6.33, 4.23, 27.84], [-5.28, 10.15, 27.37], [-2.72, 10.14, 27.3], [-4.43, 6.16, 27.22], [-1.92, 7.91, 27.23], [-3.99, 8.28, 26.07], [-4.2, 12.17, 26.25], [1.39, 9.04, 39.12], [-7.54, 4.73, 39.12], [-0.96, 2.28, 38.53], [-5.18, 4.58, 38.54], [-2.89, 3.72, 38.21], [0.35, 4.35, 38.2], [3.07, 8.07, 37.84], [-6.77, 6.52, 37.84], [-2.73, 1.66, 36.83], [-0.75, 6.1, 36.83], [-4.57, 3.36, 36.42], [-1.22, 3.64, 36.42], [1.04, 7.71, 36.25], [-0.32, 1.45, 36.24], [-0.69, 9.32, 35.48], [-2.82, 5.35, 35.47], [-0.38, 5.03, 34.75], [-3.07, 2.74, 34.75], [-4.81, 4.62, 34.11], [-0.64, 2.49, 34.1], [-0.32, 8.26, 33.41], [3.05, 8.49, 33.41], [-0.87, 10.49, 33.23], [-2.27, 4.3, 33.23], [-0.48, 6.02, 32.54], [-2.54, 1.88, 32.52], [-0.05, 1.56, 31.82], [1.31, 7.76, 31.83], [-0.63, 3.79, 31.62], [-4.04, 3.55, 31.53], [-2.42, 5.29, 31.05], [-0.28, 9.56, 31.01], [-2.09, 1.08, 30.21], [-6.75, 4.94, 30.21], [-0.31, 2.61, 29.57], [-4.37, 4.71, 29.39], [-1.99, 4.19, 28.96], [-4.66, 2.54, 27.95], [3.69, 8.44, 28.72], [0.18, 8.78, 28.72], [-2.2, 2.08, 27.9], [-0.04, 6.39, 27.87], [-4.19, 4.09, 26.26], [-0.32, 3.98, 27.32], [1.85, 7.97, 27.22], [0.24, 1.79, 27.23], [-0.02, 8.77, 26.24], [-2.23, 5.39, 26.99]], "relaxed_positions_A": [[-4.15, 4.15, 6.96], [-2.07, 6.22, 7.05], [-4.15, 4.14, 8.99], [-2.07, 4.14, 9.0], [-4.15, 6.22, 9.0], [-2.08, 6.22, 10.94], [-4.14, 4.15, 11.06], [-2.07, 6.22, 13.56], [-4.14, 4.14, 13.68], [-2.07, 6.22, 15.63], [-4.14, 6.22, 15.63], [-2.07, 4.14, 15.63], [0.0, 8.29, 17.58], [-2.07, 6.22, 17.7], [-4.18, 4.15, 20.19], [-2.07, 6.23, 20.33], [-4.15, 4.15, 22.24], [-2.09, 4.15, 22.23], [-4.14, 6.21, 22.29], [-1.99, 6.18, 24.21], [-0.02, 8.37, 24.38], [-4.15, 8.29, 6.96], [-2.07, 10.36, 7.05], [-4.15, 8.29, 8.99], [-2.07, 8.29, 9.0], [-4.15, 10.36, 9.0], [-2.08, 10.36, 10.94], [-4.14, 8.29, 11.06], [-2.07, 10.36, 13.56], [-4.14, 8.29, 13.68], [-2.07, 10.36, 15.63], [-4.14, 10.36, 15.63], [-2.07, 8.29, 15.63], [-4.14, 4.14, 17.58], [-2.07, 10.36, 17.7], [-4.09, 8.28, 20.18], [-2.08, 10.36, 20.33], [-4.15, 8.28, 22.24], [-2.08, 8.29, 22.32], [-4.16, 10.35, 22.28], [-2.09, 10.39, 24.23], [-4.1, 4.08, 24.31], [-0.0, 0.0, 6.96], [-6.22, 6.22, 7.05], [4.14, 8.29, 8.99], [-6.22, 4.14, 9.0], [-0.0, 2.07, 9.0], [-6.22, 6.22, 10.94], [-0.0, 0.0, 11.06], [-6.22, 6.22, 13.56], [-8.29, 4.14, 13.68], [-6.22, 6.22, 15.63], [0.0, 2.07, 15.63], [-6.22, 4.14, 15.63], [-4.14, 8.29, 17.58], [-6.22, 6.22, 17.7], [4.13, 8.26, 20.21], [-6.22, 6.19, 20.33], [-4.16, 12.42, 22.28], [-6.22, 4.16, 22.31], [-0.01, 2.04, 22.27], [-6.28, 6.26, 24.3], [-4.3, 8.27, 24.29], [-0.0, 4.15, 6.96], [2.07, 6.22, 7.05], [-0.0, 4.14, 8.99], [2.07, 4.14, 9.0], [-0.0, 6.22, 9.0], [2.07, 6.22, 10.94], [-0.0, 4.15, 11.06], [2.07, 6.22, 13.56], [0.0, 4.14, 13.68], [2.07, 6.22, 15.63], [0.0, 6.22, 15.63], [-6.22, 8.29, 15.63], [4.14, 8.29, 17.58], [2.07, 6.22, 17.7], [-0.02, 4.15, 20.18], [2.07, 6.24, 20.34], [0.0, 4.14, 22.23], [-6.21, 8.27, 22.18], [-0.0, 6.25, 22.27], [1.97, 6.15, 24.3], [-4.12, 12.38, 24.37], [-0.0, 8.29, 6.96], [-2.07, 2.07, 7.05], [-0.0, 8.29, 8.99], [2.07, 8.29, 9.0], [-4.15, 2.07, 9.0], [-2.08, 2.07, 10.94], [-0.0, 8.29, 11.06], [-2.07, 2.07, 13.56], [0.0, 8.29, 13.68], [-2.07, 2.07, 15.63], [-4.14, 2.07, 15.63], [2.07, 8.29, 15.63], [0.0, 4.14, 17.58], [-2.07, 2.07, 17.7], [-0.0, 8.31, 20.22], [-2.08, 2.06, 20.34], [0.0, 8.32, 22.29], [2.06, 8.29, 22.33], [-4.15, 2.09, 22.26], [-1.98, 2.15, 24.35], [0.03, 4.14, 24.23], [-4.81, 6.97, 39.21], [-1.31, 6.81, 39.21], [-3.02, 8.5, 38.62], [1.05, 6.66, 38.62], [-4.95, 9.94, 38.29], [-1.7, 10.57, 38.28], [-3.13, 6.0, 37.92], [-0.54, 8.59, 37.93], [-4.79, 7.88, 36.91], [-6.95, 4.03, 36.91], [1.67, 5.43, 36.5], [-3.27, 9.86, 36.5], [-5.16, 5.64, 36.33], [-2.38, 7.67, 36.33], [1.4, 3.11, 35.56], [3.41, 7.42, 35.56], [-2.44, 11.25, 34.83], [-5.12, 8.95, 34.83], [1.42, 6.69, 34.2], [-2.7, 8.71, 34.19], [-6.52, 6.19, 33.5], [-3.15, 6.42, 33.5], [1.22, 4.28, 33.31], [-4.33, 10.51, 33.31], [-6.68, 3.95, 32.62], [-4.59, 8.1, 32.6], [-2.11, 7.78, 31.91], [-4.89, 5.69, 31.91], [-2.65, 10.02, 31.73], [2.22, 5.66, 31.68], [-4.46, 11.64, 31.11], [-6.54, 7.59, 30.93], [-4.12, 7.28, 30.46], [-0.5, 7.04, 30.31], [-2.2, 8.88, 29.69], [1.85, 6.87, 29.63], [-3.76, 10.52, 29.21], [1.55, 4.71, 28.71], [-2.46, 6.5, 29.05], [-6.24, 6.62, 28.64], [-4.23, 8.24, 28.42], [-6.26, 4.2, 27.91], [-5.22, 10.17, 27.46], [-2.62, 10.09, 27.31], [-4.41, 6.13, 27.32], [-1.92, 7.86, 27.27], [-3.98, 8.26, 26.11], [-4.19, 12.17, 26.27], [1.4, 9.04, 39.21], [-7.52, 4.74, 39.21], [-0.95, 2.29, 38.62], [-5.17, 4.58, 38.62], [-2.88, 3.72, 38.29], [0.37, 4.35, 38.28], [3.09, 8.07, 37.92], [-6.75, 6.52, 37.93], [-2.71, 1.66, 36.91], [-0.74, 6.1, 36.91], [-4.55, 3.36, 36.5], [-1.2, 3.64, 36.5], [1.06, 7.71, 36.33], [-0.31, 1.45, 36.33], [-0.67, 9.32, 35.56], [-2.8, 5.35, 35.56], [-0.36, 5.03, 34.83], [-3.05, 2.74, 34.83], [-4.8, 4.62, 34.2], [-0.63, 2.49, 34.19], [-0.31, 8.26, 33.5], [3.07, 8.49, 33.5], [-0.86, 10.5, 33.31], [-2.26, 4.3, 33.31], [-0.46, 6.02, 32.62], [-2.52, 1.89, 32.6], [-0.04, 1.56, 31.91], [1.33, 7.76, 31.91], [-0.6, 3.79, 31.71], [-4.03, 3.56, 31.62], [-2.37, 5.29, 31.1], [-0.28, 9.55, 31.09], [-2.1, 1.07, 30.27], [-6.76, 4.95, 30.27], [-0.32, 2.59, 29.68], [-4.42, 4.85, 29.59], [-2.09, 4.15, 29.01], [-4.54, 2.55, 27.75], [3.69, 8.45, 28.78], [0.16, 8.81, 28.76], [-2.15, 2.03, 27.99], [-0.03, 6.4, 27.98], [-4.2, 4.19, 26.16], [-0.3, 3.96, 27.53], [1.86, 7.96, 27.26], [0.26, 1.77, 27.27], [-0.04, 8.75, 26.28], [-2.17, 5.36, 27.01]], "largest_force_eV_per_A": 0.045}, "notes_on_the_results": {"warnings": ["The joined cell has rearranged, moving an atom of Ni in Ni₅Ge₃ by 2.3 Å, and another search could end elsewhere."]}, "run_times": ["structure search with the learned potential PET-MAD and D3 (201 atoms): 942 s on 16 vCPUs (AMD EPYC).", "r²SCAN+rVV10 potentials and edges of a bulk crystal in our DFT code (7 atoms): 5 s on 16 vCPUs (AMD EPYC).", "HSE06 band edges of a bulk crystal in our DFT code (7 atoms): 8 s on 16 vCPUs (Intel Xeon).", "r²SCAN+rVV10 relaxation of a slab in our DFT code, 6 runs (96 to 201 atoms): 54 to 1,761 s each on 16 vCPUs (AMD EPYC).", "r²SCAN+rVV10 single point of a slab in our DFT code, 3 runs (201 atoms): 300 to 426 s each on 60 vCPUs (AMD EPYC, Intel Xeon).", "r²SCAN+rVV10 single point of a slab in our DFT code, 4 runs (96 to 105 atoms): 84 to 209 s each on 16 vCPUs (AMD EPYC, Intel Xeon).", "r²SCAN+rVV10 relaxation of a slab in our DFT code, 2 runs (201 atoms): 3,615 to 3,744 s each on 16 vCPUs (AMD EPYC)."]}